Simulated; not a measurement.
{"property": "how strain changes a point defect's energies", "host": "silicon", "formula": "Si", "defect": "In on a site of Si paired with an interstitial Li", "symbol": "In_Si–Li_i", "method": "Plane-wave PAW DFT, in a supercell of 256 sites with one k-point away from Γ, Gaussian smearing of 0.01 eV and no symmetry, at 0 K and without vibrations, dispersion or spin–orbit coupling. Each charge starts from its own lowest site, structure and spin, which a search of many sites, rebonded shapes and random moves had found in r²SCAN and HSE06, without strain and with an older build. HSE06 relaxed the atoms to 0.005 eV/Å without strain, and to 0.01 at each strain of the series. DD-r²SCAN and r²SCAN each moved the atoms again, without strain. Each method has its own lattice and elastic constants, and its cutoff's middle is 390 eV in HSE06, 450 eV in DD-r²SCAN and 450 eV in r²SCAN. DD-r²SCAN is a dielectric-dependent global hybrid on r²SCAN, whose 8.5% of exact exchange is the inverse of r²SCAN's optical permittivity. G₀W₀ gives only the slope of the host's gap, on r²SCAN's orbitals and lattice and among 6×6×6 k-points, and warned that its gap or screening isn't converged. Each relaxed cell was searched for lower electronic states. A strained one starts from the unstrained structure and magnetic order, so another form may come lower under strain. Dipoles come from the stress less the perfect supercell's, averaged over the defect's own symmetry.", "known_error": "Against measurements, and as a share of their mean size, HSE06 missed the volumes of 12 dopants in Si, Ge, GaAs and diamond by 20% on average, the pressure shifts of 16 levels in Si, Ge, GaAs and InP by 19%, and the traceless dipoles of 6 defects in Si and diamond by 26%, with every clear sign right. Most of those levels' shifts are largely the band's own. No other host was checked, and so no oxide or nitride.", "definitions": "Strain and stress are positive in tension. The conventional cell's a lies along x and its b in the plane of x and y, and tensors are listed as xx, yy, zz, yz, xz and xy. The elastic dipole is minus the formation energy's slope in the strain, with the atoms' chemical potentials fixed. The relaxation volume is that energy's slope in the pressure, where 1 Å³ is 6.24 meV/GPa. It's the crystal's change of volume at a fixed number of sites. An atom's listed neighbours are only its nearest, and may leave out bonds that are over about a tenth longer. Under biaxial strain the crystal is a film on the named plane with a free face, and under uniaxial stress a bar along the named direction with free sides, both by linear elasticity. Slopes are for the printed orientation under each equivalent plane or direction. The series takes at each sign the one that lowers the energy most, as if the defect could turn.", "notes": [], "host_crystal": {"space_group": "Fd-3m", "a_b_c_Å": {"HSE06": [5.439, 5.439, 5.439], "DD-r²SCAN": [5.438, 5.438, 5.438], "r²SCAN": [5.444, 5.444, 5.444]}, "volume_per_atom_Å3": {"HSE06": 20.11, "DD-r²SCAN": 20.1, "r²SCAN": 20.17}, "bulk_modulus_GPa": {"HSE06": 98, "DD-r²SCAN": 99, "r²SCAN": 97}, "elastic_constants_in_HSE06_GPa": {"C11": 169, "C12": 63, "C44": 81}, "band_gap_eV": {"HSE06": 1.14, "DD-r²SCAN": 1.13, "r²SCAN": 0.77}, "gap_under_pressure_meV_per_GPa": {"HSE06": -17.8, "DD-r²SCAN": -17.0, "r²SCAN": -17.7, "G₀W₀": -15.4}}, "states": [{"charge": 0, "net_spin_μB": 0, "structure_in_HSE06": {"point_group_within_0.04_Å": "3m", "in_words": "One Li lies between the sites, with 3 Si at 2.49 Å, 1 In at 2.50 Å and 6 Si at 2.77 Å. One In has 4 Si at 2.46 to 2.57 Å and 1 Li at 2.50 Å, and lies 0.19 Å from a site of Si, which in the perfect crystal has 4 neighbours at a mean 2.35 Å. The host's other largest moves are Si by 0.30 Å.", "nearest_atoms_Å": ["Li 0.72 0.72 -0.72", "In -0.72 -0.72 0.72", "Si -2.14 -2.14 2.14", "Si 2.18 2.19 0.66", "Si -0.66 2.19 -2.18", "Si 2.19 -0.66 -2.18", "Si 0.83 0.84 2.04", "Si 0.83 -2.04 -0.83", "Si -2.04 0.84 -0.83", "Si 0.75 0.75 -3.49", "Si 3.49 0.75 -0.75", "Si 0.75 3.49 -0.75"]}, "Bader_charges_and_volumes_in_HSE06": "Li +0.85 e and 3.1 Å³; In +0.18 e and 23.3 Å³", "elastic_dipole_eV": {"HSE06": [10.2, 10.2, 10.2, -0.8, -0.8, 0.8], "DD-r²SCAN": [10.4, 10.4, 10.4, -0.8, -0.8, 0.8], "r²SCAN": [10.2, 10.2, 10.2, -0.8, -0.8, 0.8]}, "relaxation_volume_Å3": {"HSE06": 16.8, "DD-r²SCAN": 16.8, "r²SCAN": 17.0}, "slopes_of_the_formation_energy": {"meV_per_%_of_biaxial_strain": {"(0 0 1), (0 1 0), (1 0 0)": {"HSE06": -129, "DD-r²SCAN": -131, "r²SCAN": -130}}, "meV_per_%_of_strain_under_uniaxial_stress": {"[1 1 0], [1 0 -1], [0 1 -1]": {"HSE06": -69, "DD-r²SCAN": -70, "r²SCAN": -70}, "[1 -1 0], [0 1 1], [1 0 1]": {"HSE06": -51, "DD-r²SCAN": -53, "r²SCAN": -52}}}}], "agreement_of_the_methods": "Each of the defect's volumes and slopes has 3 methods. Of the 4 that aren't close to zero, they agree on every sign, and their range is a median 2% of the largest size.", "series_in_HSE06": {"hydrostatic_pressure": {"volume_change_%": [-1.5, 0.0, 1.5], "pressure_GPa": [1.52, 0.0, -1.42], "band_gap_eV": [1.109, 1.136, 1.162], "charge_0": {"change_in_formation_energy_meV": [155, 0, -152], "mean_distance_from_Li_to_its_9_nearest_Si_Å": [2.661, 2.675, 2.688], "mean_distance_from_In_to_its_4_nearest_Si_Å": [2.531, 2.542, 2.553]}}, "biaxial_strain_on_(0 0 1)_unless_another_is_named": {"strain_%": [-2.0, -1.0, 0.0, 1.0, 2.0], "stress_GPa": [-3.92, -1.9, 0.0, 1.8, 3.49], "volume_change_per_unit_strain": 1.26, "band_gap_eV": [0.89, 1.015, 1.136, 0.965, 0.799], "charge_0": {"change_in_formation_energy_meV": [260, 129, 0, -128, -255], "mean_distance_from_Li_to_its_9_nearest_Si_Å": [2.652, 2.663, 2.675, 2.686, 2.697], "mean_distance_from_In_to_its_4_nearest_Si_Å": [2.524, 2.533, 2.542, 2.551, 2.561]}}, "uniaxial_stress_along_[1 1 0]_unless_another_is_named": {"strain_%": [-1.0, 0.0, 1.0], "stress_GPa": [-1.76, 0.0, 1.7], "volume_change_per_unit_strain": 0.59, "band_gap_eV": [1.027, 1.136, 1.048], "charge_0": {"direction": ["[1 -1 0]", null, "[1 1 0]"], "change_in_formation_energy_meV": [51, 0, -69], "mean_distance_from_Li_to_its_9_nearest_Si_Å": [2.669, 2.675, 2.68], "mean_distance_from_In_to_its_4_nearest_Si_Å": [2.538, 2.542, 2.547]}}}, "run_times": ["HSE06 relaxation and search for lower states of the perfect supercell, in the DFT code (256 atoms): 30 s on one H200.", "HSE06 relaxation and search for lower states, in the DFT code (257 atoms): 40 s on one H100.", "HSE06 relaxations and searches for lower states under strain of the perfect supercell, in the DFT code, 2 runs (256 atoms): 59 to 105 s each on one H100.", "HSE06 relaxations and searches for lower states under strain of the perfect supercell, in the DFT code, 2 runs (256 atoms): 61 to 65 s each on one H200.", "HSE06 relaxations and searches for lower states under strain, in the DFT code (257 atoms): 250 s on one H100.", "DD-r²SCAN relaxation and search for lower states of the perfect supercell, in the DFT code (256 atoms): 47 s on one H200.", "DD-r²SCAN relaxation and search for lower states, in the DFT code (257 atoms): 50 s on one H100.", "r²SCAN relaxation and search for lower states of the perfect supercell, in the DFT code (256 atoms): 158 s on 16 vCPUs (AMD EPYC).", "r²SCAN relaxation and search for lower states, in the DFT code (257 atoms): 185 s on 16 vCPUs (AMD EPYC)."]}